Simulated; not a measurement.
{"material": "Fm-3m K₂Pt(110) on Fm-3m Cs₂PbCl₆(110)", "family": "junctions of semiconductors and insulators", "design": {"substrate": "Cs2PbCl6", "film": "K2Pt", "fit": 1}, "method": "One abrupt interface between two stoichiometric slabs in vacuum, at 0 K, with the film strained to the substrate. Indices are on the axes of each space group's standard setting. Each crystal was relaxed beforehand in r²SCAN+rVV10 in VASP. The learned potential PET-MAD ranked its faces and endings, and with D3 chose the arrangement, and but for magnetic metals and some other magnets set the film's thinning and inner displacements and each slab's far face, which DFT holds as they are. r²SCAN+rVV10 in our DFT code (PAW, 480 eV, dipole correction) relaxed up to 6 Å on each side of the interface, and the same atoms of each slab alone, for up to three pairs of endings. The values are those of the pair with the highest work of separation less the cost of its two cuts, which is the potential's less what the bare slabs gain in DFT. Band edges are those of the unstrained bulk crystals in HSE06, plus any spin–orbit shift from r²SCAN in VASP, lined up by the atoms' potentials in each slab's middle, and followed to the interface along any field there.", "check_against_measurements": {"summary": "The valence offsets were compared with published measurements on 103 pairs, whatever face was measured, and the conduction offsets on 40, many of them derived from measured gaps. They were 0.91 and 0.93 eV off (root mean square). Half of the valence offsets were within 0.38 eV, but 19 missed by over 1 eV, and the worst by 3.9 eV. Sorted afterwards, those with a face that is said to be made neutral by a partly filled plane, or with a warning of a field, did no better than predicting no change, and those with a gap of over 6 eV were about 1.2 eV off. The work and the dipole are unchecked. About a fifth of the library was added after this comparison: most of its magnets, ordered alloys and semimetals, every crystal of over 24 atoms, and those with Pr, Nd or a noble gas.", "properties": {"valence offset": {"bar": "missed, with a mean error in a change of 0.92 eV, against a bar of 0.35 and 1.76 for predicting no change", "least_change_taken_as_resolved": "0.95 eV"}, "conduction offset": {"bar": "missed, with a mean error in a change of 0.70 eV, against a bar of 0.35 and 1.42 for predicting no change", "least_change_taken_as_resolved": "0.95 eV"}}}, "known_limit": "Our DFT code often warns that a k-mesh, which is shifted off Γ, lacks the crystal's symmetry. For 107 bulk crystals with that warning, the HSE06 gaps were within 0.1 eV of VASP's. Its effect on the slabs is untested.", "warnings": ["Nothing tests how far the two crystals would react in time, or whether this interface could be grown. Other faces, endings or oxygen contents can give very different values."], "caution": "Some of these results are doubtful; see the notes after them.", "substrate": {"formula": "Cs2PbCl6", "space_group": "Fm-3m", "lattice_lengths_A": [10.377, 10.377, 10.377], "face": "(110)", "cells_in_the_ending": 1, "outer_planes_before_relaxing": "Cl₂, Cs₂PbCl₂ at 1.8 Å (the cut goes through a plane of Cl₄, and leaves it partly filled, with Cl₂)", "on_the_relaxed_bare_face": "each element's outermost atom lies at a depth of 0.0 Å for Cl, 1.7 Å for Pb and 1.9 Å for Cs", "hse06_gap_eV": 2.42, "r2scan_rvv10_gap_without_spin_orbit_coupling_eV": 1.59, "spin_orbit_coupling_included": true, "bare_ionisation_energy_eV": 8.29, "bare_electron_affinity_eV": 5.87}, "film": {"formula": "K2Pt", "space_group": "Fm-3m", "lattice_lengths_A": [7.495, 7.495, 7.495], "face": "(110)", "cells_in_the_ending": 1, "outer_planes_before_relaxing": "K₂Pt, K₂Pt at 2.6 Å", "on_the_relaxed_bare_face": "each element's outermost atom lies at a depth of 0.0 Å for K and 0.1 Å for Pt", "note": "The lattice lengths are the unstrained crystal's, and the bare levels the strained film's.", "hse06_gap_eV": 1.82, "r2scan_rvv10_gap_without_spin_orbit_coupling_eV": 1.55, "spin_orbit_coupling_included": true, "bare_ionisation_energy_eV": 3.58, "bare_electron_affinity_eV": 1.75}, "fit": "2 cells of K₂Pt(110) on 1 of Cs₂PbCl₆(110), with [001] along [1-10], in 76.1 Å² and 99 atoms; the film is strained by −2.1% and −2.1% in the plane and +2.1% along its normal", "values": {"valence_offset_eV": 2.29, "conduction_offset_eV": 1.69, "work_of_separation_J_per_m2": 1.44, "shortest_distance_across_A": 2.25, "interface_dipole_eV": -2.42, "alignment": "staggered (type II), with the lower conduction edge in Cs₂PbCl₆ and the higher valence edge in K₂Pt"}, "standard_errors": {"valence_offset_eV": 0.2, "conduction_offset_eV": 0.2, "interface_dipole_eV": 0.2}, "definitions": {"valence_offset_eV": "The film's valence edge less the substrate's.", "conduction_offset_eV": "The film's conduction edge less the substrate's.", "work_of_separation_J_per_m2": "The energy to part the interface into two relaxed slabs, with the film still strained.", "shortest_distance_across_A": "The shortest distance between an atom of the substrate and one of the film.", "interface_dipole_eV": "How far joining raises the film's levels against the substrate's, from where a common vacuum level puts them.", "standard_errors": "Rough allowances for tied endings, a field in a slab, charge in r²SCAN's bands or a semimetal's gap on the k-mesh. They aren't statistical, and leave out the method's own error."}, "search": ["the learned potential PET-MAD, with D3's dispersion, relaxed 32 placings, and has a work of separation of 1.59 J/m² for this one", "Cs₂PbCl₆ ends, before relaxing and in one cell of its face, in Cl₂, Cs₂PbCl₂ at 1.8 Å (the cut goes through a plane of Cl₄, and leaves it partly filled, with Cl₂)", "K₂Pt ends, before relaxing and in one cell of its face, in K₂Pt, K₂Pt at 2.6 Å"], "other_endings": [], "bonding": "shortest distance across 2.25 Å (Pt–Cl, the film's atom first); contacts within 1.17 times their covalent radii and 0.7 Å of both atoms' shortest: Pt–Cl 2.6 per nm² at 2.25–2.29 Å, K–Cl 6.6 per nm² at 2.98–3.07 Å", "structure": {"cell_A": [[7.337, 0.0, 0.0], [0.0, 10.377, 0.0], [0.0, 0.0, 56.0]], "symbols": "Cl Cl Cs Cs Pb Cl Cl Cl Cl Cl Cl Cs Cs Pb Cl Cl Cl Cl Cl Cl Cs Cs Pb Cl Cl Cl Cl Cl Cl Cs Cs Pb Cl Cl Cl Cl Cl Cl Cs Cs Pb Cl Cl Cl Cl K K Pt K K Pt K K Pt K K Pt K K Pt K K Pt K K Pt K K Pt K K Pt K K Pt K K Pt K K Pt K K Pt K K Pt K K Pt K K Pt K K Pt K K Pt", "substrate_atoms": 45, "positions_from_the_learned_potential_A": [[5.48, 10.38, 7.04], [1.84, 10.37, 7.04], [3.67, 2.47, 8.88], [3.67, 7.9, 8.88], [7.33, 10.37, 8.74], [7.33, 7.83, 8.81], [7.33, 2.54, 8.81], [1.77, 10.37, 10.6], [5.56, 10.37, 10.6], [1.89, 5.19, 10.65], [5.44, 5.19, 10.64], [0.0, 7.78, 12.47], [0.0, 2.59, 12.47], [3.67, 5.19, 12.47], [3.67, 2.64, 12.47], [3.67, 7.73, 12.47], [5.47, 5.19, 14.27], [1.87, 5.19, 14.27], [5.54, 0.0, 14.34], [1.8, 0.0, 14.34], [3.67, 2.59, 16.14], [3.67, 7.78, 16.14], [0.0, 0.0, 16.14], [0.0, 7.83, 16.14], [0.0, 2.54, 16.14], [1.8, 0.0, 17.94], [5.54, 0.0, 17.94], [1.87, 5.19, 18.01], [5.47, 5.19, 18.01], [0.02, 7.81, 19.74], [7.34, 2.55, 19.75], [3.67, 5.19, 19.81], [3.65, 2.6, 19.88], [3.68, 7.79, 19.84], [5.51, 5.18, 21.72], [1.83, 5.22, 21.7], [5.48, 0.09, 22.18], [1.74, 10.37, 22.23], [3.59, 2.73, 23.27], [3.71, 7.75, 23.18], [7.24, 10.34, 24.12], [0.03, 7.47, 24.51], [0.33, 2.86, 24.8], [2.88, 9.91, 26.15], [7.22, 10.09, 27.47], [5.75, 2.2, 48.96], [2.2, 2.2, 48.96], [3.97, 9.98, 48.81], [2.17, 9.98, 46.21], [5.79, 9.98, 46.22], [0.3, 2.19, 46.31], [5.83, 2.19, 43.54], [2.12, 2.19, 43.54], [3.98, 9.97, 43.55], [2.17, 9.98, 40.84], [5.79, 9.97, 40.84], [0.31, 2.19, 40.84], [5.83, 2.19, 38.13], [2.12, 2.19, 38.13], [3.98, 9.97, 38.14], [2.17, 9.98, 35.43], [5.79, 9.97, 35.43], [0.31, 2.19, 35.43], [5.83, 2.19, 32.73], [2.12, 2.19, 32.73], [3.98, 9.97, 32.73], [2.17, 9.92, 29.61], [5.84, 9.99, 30.1], [0.36, 2.23, 30.13], [5.97, 2.63, 27.19], [2.06, 2.29, 27.16], [5.02, 10.05, 26.86], [5.75, 7.39, 48.96], [2.2, 7.39, 48.96], [3.97, 4.79, 48.81], [2.17, 4.79, 46.21], [5.79, 4.79, 46.22], [0.3, 7.38, 46.31], [5.83, 7.38, 43.54], [2.12, 7.38, 43.54], [3.98, 4.79, 43.55], [2.17, 4.79, 40.84], [5.79, 4.79, 40.84], [0.31, 7.38, 40.84], [5.83, 7.38, 38.13], [2.12, 7.38, 38.13], [3.98, 4.79, 38.14], [2.17, 4.79, 35.43], [5.79, 4.79, 35.43], [0.31, 7.38, 35.43], [5.83, 7.38, 32.73], [2.12, 7.38, 32.73], [3.98, 4.79, 32.73], [2.15, 4.82, 30.11], [5.77, 4.8, 30.09], [0.31, 7.35, 30.06], [5.86, 7.09, 27.07], [1.88, 7.1, 26.85], [3.86, 4.81, 27.56]], "relaxed_positions_A": [[5.48, 10.38, 7.04], [1.84, 10.37, 7.04], [3.67, 2.47, 8.88], [3.67, 7.9, 8.88], [7.33, 10.37, 8.74], [7.33, 7.83, 8.81], [7.33, 2.54, 8.81], [1.77, 10.37, 10.6], [5.56, 10.37, 10.6], [1.89, 5.19, 10.65], [5.44, 5.19, 10.64], [0.0, 7.78, 12.47], [0.0, 2.59, 12.47], [3.67, 5.19, 12.47], [3.67, 2.64, 12.47], [3.67, 7.73, 12.47], [5.47, 5.19, 14.27], [1.87, 5.19, 14.27], [5.54, 0.0, 14.34], [1.8, 0.0, 14.34], [3.67, 2.59, 16.14], [3.67, 7.78, 16.14], [0.0, 0.0, 16.14], [0.0, 7.83, 16.14], [0.0, 2.54, 16.14], [1.8, 0.0, 17.94], [5.54, 0.0, 17.94], [1.87, 5.19, 18.01], [5.47, 5.19, 18.01], [0.01, 7.84, 19.85], [7.33, 2.53, 19.84], [3.67, 5.18, 19.82], [3.66, 2.6, 19.86], [3.68, 7.78, 19.82], [5.5, 5.18, 21.69], [1.83, 5.2, 21.68], [5.49, 0.05, 22.13], [1.72, 10.37, 22.15], [3.62, 2.66, 23.32], [3.68, 7.76, 23.22], [7.25, 10.31, 24.11], [0.1, 7.45, 24.43], [0.31, 2.79, 24.69], [2.89, 10.0, 25.93], [7.19, 10.07, 27.4], [5.73, 2.21, 48.91], [2.18, 2.21, 48.91], [3.95, 10.0, 48.76], [2.15, 9.99, 46.16], [5.77, 9.99, 46.17], [0.28, 2.21, 46.26], [5.81, 2.21, 43.49], [2.1, 2.21, 43.49], [3.96, 9.99, 43.5], [2.15, 9.99, 40.79], [5.77, 9.99, 40.79], [0.29, 2.21, 40.79], [5.81, 2.21, 38.08], [2.1, 2.21, 38.08], [3.96, 9.99, 38.09], [2.15, 9.99, 35.38], [5.77, 9.99, 35.38], [0.29, 2.21, 35.38], [5.81, 2.21, 32.68], [2.1, 2.21, 32.68], [3.96, 9.99, 32.68], [2.15, 9.95, 29.68], [5.84, 10.0, 30.06], [0.34, 2.26, 30.02], [5.98, 2.65, 27.17], [2.06, 2.29, 27.13], [4.99, 10.07, 26.72], [5.73, 7.4, 48.91], [2.18, 7.4, 48.91], [3.95, 4.81, 48.76], [2.15, 4.81, 46.16], [5.77, 4.81, 46.17], [0.28, 7.4, 46.26], [5.81, 7.4, 43.49], [2.1, 7.4, 43.49], [3.96, 4.8, 43.5], [2.15, 4.8, 40.79], [5.77, 4.8, 40.79], [0.29, 7.4, 40.79], [5.81, 7.4, 38.08], [2.1, 7.4, 38.08], [3.96, 4.8, 38.09], [2.15, 4.8, 35.38], [5.77, 4.8, 35.38], [0.29, 7.4, 35.38], [5.81, 7.4, 32.68], [2.1, 7.4, 32.68], [3.96, 4.8, 32.68], [2.15, 4.83, 30.06], [5.75, 4.82, 30.07], [0.3, 7.36, 29.96], [5.91, 7.09, 27.04], [1.91, 7.23, 26.91], [3.84, 4.84, 27.46]], "largest_force_eV_per_A": 0.034}, "notes_on_the_results": {"warnings": ["Cs₂PbCl₆'s bare levels, and so the dipole, are those of its partly filled plane, and may be far from a real surface's. So may the line-up, where the crystals hardly bond.", "The slab of K₂Pt carries a field, by which its levels are put 0.20 eV higher at the interface than in its middle. The values are less sure for that.", "In r²SCAN's narrower gaps the two crystals' bands overlap, so charge that passes between them may make the offsets too small.", "The joined cell has rearranged, moving an atom of Cl in Cs₂PbCl₆ by 2.7 Å, and another search could end elsewhere.", "The crystals have begun to react or mix, and the values include that. These atoms have lost at least half of their shortest bonds to their own crystal, and are bonded to the other: 1 Cl of Cs₂PbCl₆ (from Pb to Pt)."]}, "run_times": ["structure search with the learned potential PET-MAD and D3 (99 atoms): 228 s on 16 vCPUs (AMD EPYC).", "r²SCAN+rVV10 potentials and edges of a bulk crystal in our DFT code, 2 runs (3 to 9 atoms): 6 to 7 s each on 16 vCPUs (AMD EPYC).", "HSE06 band edges of a bulk crystal in our DFT code, 2 runs (3 to 9 atoms): 7 to 17 s each on 16 vCPUs (AMD EPYC, Intel Xeon).", "r²SCAN+rVV10 relaxation of a slab in our DFT code, 3 runs (45 to 99 atoms): 28 to 370 s each on 16 vCPUs (AMD EPYC, Intel Xeon).", "r²SCAN+rVV10 single point of a slab in our DFT code, 3 runs (45 to 99 atoms): 16 to 135 s each on 16 vCPUs (AMD EPYC, Intel Xeon)."]}